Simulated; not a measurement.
{"formula": "MgGa4O7", "space_group": "C2/c", "property": "phonon spectrum", "method": {"name": "harmonic phonons by finite displacements in r²SCAN", "program": "The DFT code for the forces and phonopy 4.13 for the interpolation, with our own scripts for the force constants and sums", "known_error": "In our tests of r²SCAN on insulators without moments, the highest optical frequency at Γ, without any longitudinal shift, was typically 1.3% from the measured one (91 crystals) and the entropy at 298 K 1.2% (62), with nine in ten within about 6 and 4%, but one soft polar mode was 30% too low."}, "notes": ["The force constants are from frozen waves at 6 distinct wavevectors, on a superlattice that is at least 10 Å across.", "The LO–TO splitting is from Born charges and ε∞ found by perturbation theory with r²SCAN.", "The optical frequencies at Γ are without the shift of the longitudinal modes.", "The sums over the modes are given whether or not the crystal survives to each temperature, and leave out anharmonicity and thermal expansion.", "An instability between the calculated wavevectors could be missed, as could a weak one to a uniform strain.", "The Debye temperature is that of a Debye spectrum with the same mean frequency, and can lie far from the usual one, which rests on the sound waves.", "The dispersion's lines are in the reciprocal axes of the conventional cell, and run from Γ up to the wave that doubles the primitive cell. A point with * is interpolated, which is least sure for the lowest branches, and can make a real mode imaginary. At ζ = 0 the longitudinal modes have their shift for that direction.", "Wavevectors q are in the reciprocal axes of the conventional cell.", "The remaining notes are on the crystal's structure and ground state.", "The gap in r²SCAN is typically 20 to 30% too narrow, by our tests."], "structure": {"cell": {"a": 12.581, "b": 8.856, "c": 5.471, "beta": 104.97}, "sites": [["Mg", "4e", 0, 0.2194, 0.25], ["Ga", "8f", 0.1212, 0.4359, 0.7133], ["Ga", "8f", 0.1465, 0.0836, 0.8319], ["O", "4e", 0, 0.4541, 0.25], ["O", "8f", 0.1014, 0.2414, 0.6141], ["O", "8f", 0.1053, 0.0849, 0.1302], ["O", "8f", 0.1994, 0.4364, 0.0553]], "relaxed_in": "r²SCAN", "starting_structure": "a guess, made by putting other elements into another crystal's structure, and relaxing or resizing it with learned potentials"}, "values": {"has_imaginary_modes": false, "highest_frequency_cm-1": 824, "optical_frequencies_at_gamma_cm-1": [78, 90, 103, 113, 120, 131, 132, 138, 141, 143, 148, 158, 173, 185, 186, 200, 203, 219, 219, 228, 243, 249, 250, 251, 274, 276, 276, 280, 288, 288, 302, 320, 328, 342, 359, 363, 367, 373, 376, 389, 404, 503, 519, 528, 547, 556, 565, 571, 587, 594, 599, 600, 626, 631, 634, 651, 651, 657, 659, 680, 685, 694, 717, 719, 740, 758, 762, 784, 797], "highest_longitudinal_frequency_at_gamma_cm-1": 824, "frequencies_at_zone_boundary_cm-1": {"q = (1, 0, 0)": [44, 66, 68, 74, 90, 94, 110, 120, 134, 142, 142, 152, 157, 166, 170, 171, 175, 177, 196, 203, 205, 214, 231, 235, 241, 244, 259, 278, 279, 280, 289, 301, 311, 315, 317, 325, 339, 355, 364, 366, 371, 377, 388, 404, 516, 518, 548, 551, 553, 565, 568, 584, 591, 595, 609, 634, 642, 647, 654, 659, 659, 668, 689, 690, 708, 724, 727, 756, 758, 766, 770, 814], "q = (1/2, 1/2, 0)": [61, 69, 69, 78, 96, 104, 112, 120, 122, 123, 131, 134, 148, 160, 163, 178, 180, 193, 199, 208, 213, 228, 228, 234, 239, 249, 253, 265, 273, 278, 282, 292, 305, 306, 320, 321, 338, 363, 369, 370, 381, 383, 393, 398, 510, 519, 538, 546, 557, 566, 580, 586, 599, 600, 618, 630, 637, 644, 651, 657, 659, 660, 679, 686, 710, 716, 732, 736, 768, 772, 804, 806], "q = (1, 0, 1/2)": [76, 76, 88, 88, 111, 111, 131, 131, 138, 138, 148, 148, 158, 158, 168, 168, 176, 176, 204, 204, 211, 211, 235, 235, 243, 243, 259, 259, 275, 275, 296, 296, 313, 313, 330, 330, 342, 342, 358, 358, 373, 373, 384, 384, 502, 502, 553, 553, 558, 558, 575, 575, 607, 607, 632, 632, 646, 646, 655, 655, 655, 655, 701, 701, 720, 720, 734, 734, 765, 765, 785, 785], "q = (1/2, 1/2, 1/2)": [79, 90, 92, 102, 110, 119, 123, 129, 132, 138, 150, 160, 170, 173, 176, 186, 189, 193, 198, 201, 207, 208, 219, 221, 231, 234, 252, 254, 272, 282, 284, 285, 303, 306, 323, 332, 347, 348, 360, 362, 368, 379, 394, 395, 503, 507, 538, 551, 565, 567, 580, 580, 606, 606, 624, 633, 646, 649, 651, 652, 665, 668, 680, 699, 720, 726, 728, 730, 771, 773, 783, 784], "q = (0, 0, 1/2)": [90, 90, 99, 99, 111, 111, 130, 130, 150, 150, 160, 160, 162, 162, 176, 176, 185, 185, 202, 202, 207, 207, 222, 222, 236, 236, 251, 251, 269, 269, 288, 288, 307, 307, 325, 325, 337, 337, 366, 366, 386, 386, 389, 389, 517, 517, 545, 545, 557, 557, 582, 582, 605, 605, 629, 629, 650, 650, 652, 652, 665, 665, 689, 689, 718, 718, 738, 738, 773, 773, 779, 779]}, "dispersion_cm-1": {"(ζ, 0, 0)": {"ζ = 0": [0, 0, 0, 90, 99, 103, 113, 120, 132, 138, 138, 141, 143, 148, 158, 177, 185, 186, 203, 219, 219, 221, 228, 245, 249, 250, 251, 274, 276, 277, 280, 289, 302, 307, 320, 342, 344, 360, 363, 367, 373, 376, 389, 404, 503, 519, 547, 547, 556, 565, 587, 594, 595, 600, 602, 631, 634, 651, 651, 657, 659, 680, 685, 694, 715, 717, 719, 758, 758, 762, 784, 797], "ζ = 1/2*": [39, 43, 74, 80, 89, 104, 110, 113, 119, 137, 142, 144, 154, 156, 158, 173, 183, 188, 200, 209, 218, 223, 229, 239, 244, 246, 249, 276, 276, 281, 282, 300, 301, 311, 320, 334, 344, 356, 362, 367, 371, 381, 388, 402, 509, 518, 544, 553, 554, 566, 575, 589, 593, 596, 607, 629, 641, 649, 655, 655, 659, 673, 688, 691, 711, 721, 725, 757, 758, 764, 775, 808], "ζ = 1": [44, 66, 68, 74, 90, 94, 110, 120, 134, 142, 142, 152, 157, 166, 170, 171, 175, 177, 196, 203, 205, 214, 231, 235, 241, 244, 259, 278, 279, 280, 289, 301, 311, 315, 317, 325, 339, 355, 364, 366, 371, 377, 388, 404, 516, 518, 548, 551, 553, 565, 568, 584, 591, 595, 609, 634, 642, 647, 654, 659, 659, 668, 689, 690, 708, 724, 727, 756, 758, 766, 770, 814]}, "(0, ζ, 0)": {"ζ = 0": [0, 0, 0, 78, 90, 103, 113, 120, 131, 132, 138, 141, 143, 148, 158, 173, 186, 186, 200, 204, 219, 219, 228, 243, 249, 251, 272, 274, 276, 276, 280, 288, 290, 302, 320, 328, 342, 359, 363, 367, 373, 383, 389, 404, 510, 519, 528, 547, 556, 571, 587, 594, 599, 600, 614, 626, 631, 647, 651, 657, 659, 659, 682, 685, 694, 719, 732, 740, 758, 784, 797, 824], "ζ = 1/2*": [34, 57, 80, 90, 100, 104, 106, 113, 118, 128, 131, 141, 145, 156, 164, 183, 188, 190, 195, 203, 225, 226, 228, 229, 237, 245, 252, 264, 269, 277, 290, 298, 299, 307, 317, 326, 337, 358, 368, 375, 376, 386, 393, 398, 511, 519, 538, 548, 549, 572, 577, 586, 599, 600, 618, 631, 640, 641, 653, 657, 660, 661, 672, 689, 713, 714, 731, 736, 766, 778, 791, 818], "ζ = 1": [44, 66, 68, 74, 90, 94, 110, 120, 134, 142, 142, 152, 157, 166, 170, 171, 175, 177, 196, 203, 205, 214, 231, 235, 241, 244, 259, 278, 279, 280, 289, 301, 311, 315, 317, 325, 339, 355, 364, 366, 371, 377, 388, 404, 516, 518, 548, 551, 553, 565, 568, 584, 591, 595, 609, 634, 642, 647, 654, 659, 659, 668, 689, 690, 708, 724, 727, 756, 758, 766, 770, 814]}, "(0, 0, ζ)": {"ζ = 0": [0, 0, 0, 90, 103, 113, 116, 120, 132, 138, 141, 143, 147, 148, 160, 185, 185, 186, 203, 205, 219, 219, 228, 244, 249, 250, 251, 274, 276, 280, 288, 289, 292, 302, 320, 333, 342, 363, 363, 367, 373, 376, 389, 404, 503, 519, 547, 552, 556, 565, 587, 592, 594, 600, 621, 631, 632, 634, 651, 651, 659, 680, 685, 694, 717, 719, 724, 758, 759, 762, 792, 797], "ζ = 1/4*": [50, 56, 79, 106, 106, 116, 125, 129, 132, 142, 147, 154, 156, 159, 172, 174, 179, 185, 190, 202, 216, 218, 220, 234, 246, 247, 250, 265, 271, 278, 286, 297, 300, 311, 319, 325, 338, 348, 362, 371, 374, 381, 387, 403, 507, 521, 544, 554, 557, 563, 570, 589, 600, 615, 617, 630, 636, 639, 654, 656, 661, 674, 687, 692, 718, 722, 722, 753, 762, 767, 786, 792], "ζ = 1/2": [90, 90, 99, 99, 111, 111, 130, 130, 150, 150, 160, 160, 162, 162, 176, 176, 185, 185, 202, 202, 207, 207, 222, 222, 236, 236, 251, 251, 269, 269, 288, 288, 307, 307, 325, 325, 337, 337, 366, 366, 386, 386, 389, 389, 517, 517, 545, 545, 557, 557, 582, 582, 605, 605, 629, 629, 650, 650, 652, 652, 665, 665, 689, 689, 718, 718, 738, 738, 773, 773, 779, 779]}}, "density_of_states": {"bin_width_cm-1": 50, "percent_of_modes": [1, 5, 10, 11, 10, 9, 7, 9, 1, 0, 5, 7, 7, 8, 6, 5, 1]}, "mean_frequency_cm-1": 391, "mean_frequency_by_element_cm-1": {"Mg": 324, "Ga": 251, "O": 481}, "debye_temperature_of_the_mean_frequency_K": 751, "widest_gap_cm-1": 92, "branch_groups": [{"branches": 44, "range_cm-1": [0, 408], "kinetic_energy_percent": {"Ga": 48, "O": 39, "Mg": 13}}, {"branches": 28, "range_cm-1": [500, 824], "kinetic_energy_percent": {"O": 89, "Ga": 10}}], "zero_point_energy_meV_per_atom": 72.8, "vibrational_free_energy_meV_per_atom": {"50 K": 73, "100 K": 71, "200 K": 63, "298 K": 47, "600 K": -34, "1000 K": -197}, "vibrational_entropy_J_per_K_mol_atoms": {"50 K": 1.1, "100 K": 4.4, "200 K": 11.8, "298 K": 18.3, "600 K": 32.8, "1000 K": 44.8}, "isochoric_heat_capacity_J_per_K_mol_atoms": {"50 K": 2.6, "100 K": 7.4, "200 K": 14.2, "298 K": 18.2, "600 K": 22.8, "1000 K": 24.1}, "isochoric_specific_heat_at_298_K_J_per_g_K": 0.526, "mean_on_site_force_constant_N_per_m": {"Mg": 167, "Ga": 375, "O": 264}, "rms_displacement_along_one_axis_at_298_K_Å": {"Mg": 0.079, "Ga": 0.075, "O": 0.09}, "rms_displacement_along_one_axis_at_0_K_Å": {"Mg": 0.05, "Ga": 0.038, "O": 0.057}, "rms_displacement_by_axis_at_298_K_Å": {"Mg": {"a": 0.085, "b": 0.075, "c": 0.076}, "Ga": {"a": 0.077, "b": 0.074, "c": 0.074}, "O": {"a": 0.096, "b": 0.087, "c": 0.088}}}, "ground_state": {"method": "r²SCAN", "program": "dft", "energy_above_hull_meV_per_atom": 41, "magnetic_order": "none"}, "notes_on_the_results": {"notes": ["The zone's boundary is listed only where a wave doubles the cell. The softest mode there has 64% of its kinetic energy on Ga and 30% on O. O moves furthest."]}, "run_times": {"this_property": ["r²SCAN single point, 168 runs: from 9 s (24 atoms, 64 k-points) to 49 s (48 atoms, 32 k-points) on 16 vCPUs (AMD EPYC), summing to 63 min.", "r²SCAN DFPT permittivity and Born charges with their ground state (24 atoms, 36 k-points, further k-points of its own for the field's response): 33 s on 16 vCPUs (AMD EPYC).", "phonopy, phonon spectrum and thermal properties from given force constants (24 atoms): 8 s on 4 vCPUs (AMD EPYC).", "phonopy, phonon density of states from given force constants (24 atoms): 4 s on 4 vCPUs (AMD EPYC).", "phonopy, phonon dispersion from given force constants (24 atoms): 2 s on 4 vCPUs (AMD EPYC).", "Together these used 17 vCPU-hours."]}}